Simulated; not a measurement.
{"formula": "BaYNb6Cl18", "space_group": "R3", "property": "a calculation that gave no result", "of": {"calculation": "a fit to the energies of spin orders", "settings": {"transition": "Curie"}}, "method": {"name": "a fit to the energies of spin orders, for the crystal as relaxed in r²SCAN", "program": "The DFT code for the ground state"}, "notes": ["The remaining notes are on the crystal's structure and ground state.", "r²SCAN can choose the wrong magnetic order, or give one to a crystal that really has none."], "caution": "The crystal's structure or ground state is in some doubt; see the notes after the results.", "structure": {"cell": {"a": 9.312, "c": 25.461}, "sites": [["Ba", "3a", 0, 0, -0.0025], ["Y", "3a", 0, 0, 0.2765], ["Nb", "9b", 0.0392, 0.1998, 0.8236], ["Nb", "9b", 0.1745, 0.7076, 0.4012], ["Cl", "9b", 0.0318, 0.2469, 0.2193], ["Cl", "9b", 0.0479, 0.2335, 0.6687], ["Cl", "9b", 0.0545, 0.243, 0.4465], ["Cl", "9b", 0.1204, 0.7096, 0.005], ["Cl", "9b", 0.15, 0.7123, 0.557], ["Cl", "9b", 0.1464, 0.7199, 0.7774]], "relaxed_in": "r²SCAN", "starting_structure": "a guess, made by putting other elements into another crystal's structure, and relaxing or resizing it with learned potentials"}, "ground_state": {"method": "r²SCAN", "program": "dft", "energy_above_hull_meV_per_atom": 17, "magnetic_order": "ferromagnetic", "kind_of_order_is_decided_in_this_method": false}, "notes_on_the_results": {"notes": ["The calculation in r²SCAN gave no ordering temperature. The couplings were to be fitted to the energies of collinear orders. 14 runs were made, in cells of up to 52 atoms, of which 10 are left out, for moments that changed their sizes or directions. The k-meshes have 18 to 50 points. That leaves too few to fix the couplings, so there are no values. Spins that turn over or change size with their order don't follow a Heisenberg model.", "The remaining notes are on the crystal's structure and ground state.", "In r²SCAN, a gap as narrow as this crystal's is often half the real one, or less."]}, "run_times": {"this_calculation": ["r²SCAN single point, 14 runs (spin-polarised): from 28 s (52 atoms, 25 k-points) to 1.8 min (52 atoms, 18 k-points) on 16 vCPUs, summing to 16 min."]}}